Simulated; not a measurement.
{"property": "cleavage with guests", "host": "AlN", "host_structure": "wurtzite", "plane": "(1 0 -1 0)", "guest": "Y on Al sites", "coverage": "1.62 per nm², which is 1 in 4 of the plane's own cells", "series": ["The cleavage of wurtzite AlN on (1 0 -1 0), with guests on Al sites, 1 in 4 cells", "The cleavage of wurtzite AlN on (1 0 -1 0), with Y on Al sites"], "definition": "The guests lie in an ordered sheet at the cut. The work of separation is the energy to part the crystal at a cut, per unit area, and so is the sum of the two new faces' energies. The rigid one moves the two sides apart with no atom relaxed, and the traction is its slope with the opening. The relaxed work's change for each guest is the guest's energy on the new face less that in the crystal, which is the segregation energy in Rice and Wang's theory of embrittlement. A negative one weakens the crystal. The number of guests is fixed, as in a fast fracture, and every cell is neutral. The relaxed work takes them from their lowest form in the crystal to their lowest on a face, and the rigid one parts the crystal as it has relaxed around them. The rigid values are those of one cut. The cut one layer further along, or one that leaves the guests on the other half, can be weaker. Other defects of the same atoms in the crystal, such as an interstitial guest beside a vacancy, weren't searched, and may be lower. The z axis is the plane's normal, so a slab's upper face is (1 0 -1 0).", "method": "r²SCAN in VASP 6.6.1 (a patched build), on 64 sites that are 10.8 Å thick, in a cell of 7.96 × 7.96 Å at 77°, with about 12.5 Å of vacuum once they're apart. The learned potential PET-MAD ranked the plane's cuts, of which r²SCAN's lowest was taken, and searched the clean faces for a reconstruction in this cell. It then relaxed the guest from the faces' outermost Al sites, and from each sort of Al site in the crystal, in 58 relaxations. r²SCAN relaxed the lowest forms, and every value and structure here is DFT's. In the crystal the plane's lattice and the cell's lean were held, and its height relaxed on the coarser mesh, so the traction at no opening isn't quite zero. Moments were tried with the guest in the crystal and on a face. Proposed forms in which a layer peels off were left out, since in a metastable crystal they begin another phase. So were clean faces on which the search's heat or hard shakes had put an atom on another element's site, or sunk one metal below another, which takes diffusion. The slab's middle, with 16 of its atoms, was held as in the crystal. The rest was relaxed on 8 k-points, and the energy is on 25 k-points, with Gaussian smearing of 0.1 eV and, where its faces differ, a dipole correction. A relaxation had that only if the slab has a gap and its two vacuum levels differ by over 1 eV. The closed cell has the same points in the plane, and its cut was opened by lengthening its third vector, with fewer points along that as it opens. All values are from plane waves to 600 eV and the PAW datasets Al, N_GW_new and Y_sv. Stresses were corrected for the basis's Pulay stress. Moments, parallel on each face, were tried on the atoms that lose bonds, in the rigid cut and in any low slab with a gap under 0.6 eV. A magnetic state is given if it's over 4 meV lower, so where moments are just setting in, a traction can be too high by a few per cent of the peak. PBEsol and r²SCAN+rVV10 repeated the key energies, and the traction at r²SCAN's peak, as single points on its structures, strained to their own lattices, but for r²SCAN+rVV10, which is on r²SCAN's. HSE06 repeated the relaxed work on the unstrained structures and 4 k-points, with r²SCAN's change to the finer mesh added. The other functionals had the starting moments of r²SCAN's magnetic states, and tried no others. Bader's charges are from critic2. Neighbours are listed out to 2.30 Å, or to 1.22 times the nearest one's distance if that is more, and gaps are those on the k-mesh. There is no spin–orbit coupling, zero-point motion or temperature.", "known_errors": "Values of this sort haven't been checked against measurements. In a few tests, a finer k-mesh, a thicker slab or single points in a second code, our DFT code, moved a guest's change in the relaxed work by about 0.01 eV, or under 1% of its cell's work. A harder search of 9 random cases moved none by over 0.01 eV. Those forms are included, but a face, or a guest on a site, may have a lower one too. The changes in the rigid work and the traction depend far more on the guest's form, and on how it lies to the cut: with N in AlN, two equally low forms give the first as 0.0 and −1.0 eV. ", "doubts": ["Some of these results are doubtful; see the notes after them."], "change_in_the_relaxed_work_eV_per_guest": {"r2SCAN": -2.23, "PBEsol": -2.11, "r2SCAN+rVV10": -2.25, "HSE06": -2.13}, "agreement_on_that_change": "The methods agree on the sign. They span 0.14 eV, or 6% of their mean size.", "change_in_the_relaxed_work_percent": {"r2SCAN": -11.9, "PBEsol": -11.6, "r2SCAN+rVV10": -11.1, "HSE06": -11.8}, "change_in_the_rigid_work_eV_per_guest": {"r2SCAN": -1.39, "PBEsol": -1.21, "r2SCAN+rVV10": -1.38}, "change_in_the_peak_traction_percent": {"r2SCAN": -6.7, "PBEsol": -6.1, "r2SCAN+rVV10": -6.5}, "agreement_on_the_traction's_change": "The methods agree on the sign. They span 0.6 percentage points, or 9% of their mean size.", "relaxed_work_of_separation_J_per_m2": {"with_guests": {"r2SCAN": 4.26, "PBEsol": 4.14, "r2SCAN+rVV10": 4.66, "HSE06": 4.12}, "clean": {"r2SCAN": 4.84, "PBEsol": 4.69, "r2SCAN+rVV10": 5.24, "HSE06": 4.67}}, "peak_traction_GPa": {"with_guests": {"r2SCAN": 41.5, "PBEsol": 39.5, "r2SCAN+rVV10": 42.4}, "clean": {"r2SCAN": 44.5, "PBEsol": 42.1, "r2SCAN+rVV10": 45.3}}, "cut": {"bonds_broken_in_the_cell": "8 Al–N of 1.89 Å", "outermost_atoms": "4 Al + 4 N on both faces", "gap_between_its_atomic_planes_ang": 1.79}, "perfect_crystal_r2SCAN": {"space_group": "P6_3mc (186)", "conventional_cell_to_which_the_indices_refer": {"a_ang": 3.105, "c_ang": 4.975, "gamma": 120.0}, "gap_eV": 4.93, "atoms": [{"element": "Al", "neighbours_ang": "3 N at 1.887, 1 N at 1.899", "bader_charge_e": 2.41}, {"element": "N", "neighbours_ang": "3 Al at 1.887, 1 Al at 1.899", "bader_charge_e": -2.41}]}, "guest_in_the_crystal_r2SCAN": {"distance_from_the_cut's_middle_ang": 0.9, "neighbours_ang": "3 N at 2.162, 1 N at 2.204", "bader_charge_e": 1.96, "expansion_along_the_normal_ang": 0.12, "gap_eV": 4.82, "starts_on_the_coarser_mesh": [{"start": "one of the search's", "ended": "as the one given"}, {"start": "a shake of the best", "energy_eV": 0.0}], "structure": {"cell_ang": [[6.21, -4.975, 0.0], [6.21, 4.975, 0.0], [0.0, 0.0, 10.875]], "atoms_ang": ["Al 0.000 -0.053 0.924", "N 0.000 -1.951 0.918", "Al 1.568 -2.474 1.825", "N 1.583 -4.356 1.838", "Al 1.550 0.017 3.629", "N 1.545 -1.881 3.614", "Al 3.080 -2.476 4.531", "N 3.109 -4.372 4.533", "Al 3.101 0.012 6.328", "N 3.070 -1.882 6.299", "Al 4.605 -2.469 7.201", "N 4.654 -4.380 7.261", "Al 4.599 0.063 9.018", "N 4.430 -1.791 8.916", "N 6.210 -4.593 9.980", "Al 3.099 0.021 0.907", "N 3.118 -1.886 0.898", "Al 4.641 -2.470 1.891", "N 4.667 -4.380 1.822", "Al 4.649 0.011 3.634", "N 4.634 -1.887 3.674", "Al 6.210 -2.468 4.546", "N 6.210 -4.368 4.540", "Al 6.210 0.013 6.334", "N 6.210 -1.893 6.354", "Al 7.814 -2.469 7.201", "N 7.766 -4.380 7.261", "Al 7.820 0.063 9.018", "N 7.990 -1.791 8.916", "Al 9.359 -2.472 9.956", "N 9.281 -4.362 9.982", "Al 6.210 0.061 0.986", "N 6.210 -1.793 1.190", "Al 7.778 -2.470 1.891", "N 7.753 -4.380 1.822", "Al 7.770 0.011 3.634", "N 7.786 -1.887 3.674", "Al 9.339 -2.476 4.531", "N 9.310 -4.372 4.533", "Al 9.319 0.012 6.328", "N 9.349 -1.882 6.299", "Al 10.877 -2.472 7.224", "N 10.866 -4.358 7.217", "Al 10.863 -0.059 9.051", "N 10.899 -1.954 9.041", "Al 12.419 -2.509 9.977", "N 12.419 -4.469 9.981", "Al 9.321 0.021 0.907", "N 9.302 -1.886 0.898", "Al 10.852 -2.474 1.825", "N 10.837 -4.356 1.838", "Al 10.870 0.017 3.629", "N 10.874 -1.881 3.614", "Al 12.419 -2.472 4.524", "N 12.419 -4.377 4.528", "Al 12.419 0.022 6.342", "N 12.419 -1.876 6.321", "Al 13.962 -2.472 7.224", "N 13.973 -4.358 7.217", "Al 13.976 -0.059 9.051", "N 13.940 -1.954 9.041", "Al 15.479 -2.472 9.956", "N 15.558 -4.362 9.982", "Y 6.210 -2.390 9.984"]}}, "guest_on_a_face_r2SCAN": {"face": "upper", "height_over_the_host's_outermost_atom_ang": 0.46, "neighbours_ang": "1 N at 2.092, 2 N at 2.207", "bader_charge_e": 1.99, "slab_gap_eV": 2.81, "ionisation_energy_of_the_highest_filled_level_which_may_be_a_surface_state_eV": {"upper_face": 4.43, "lower_face": 5.85}, "starts_on_the_coarser_mesh": [{"start": "one of the search's", "ended": "as the one given"}, {"start": "a shake of the best", "energy_eV": 0.0}], "structure": {"cell_ang": [[6.21, -4.975, 0.0], [6.21, 4.975, 0.0], [0.0, 0.0, 21.5]], "atoms_ang": ["Al 0.000 0.866 6.568", "N 0.000 -2.381 6.312", "Al 1.552 -1.791 7.029", "N 1.552 -4.874 7.105", "Al 1.552 -0.028 9.018", "N 1.551 -1.898 8.987", "Al 3.104 -2.476 9.835", "N 3.104 -4.375 9.835", "Al 3.104 0.011 11.628", "N 3.104 -1.887 11.628", "Al 4.672 -2.496 12.511", "N 4.659 -4.389 12.521", "Al 4.619 0.017 14.348", "N 4.581 -1.852 14.297", "N 6.209 -4.397 15.235", "Al 3.105 0.866 6.568", "N 3.104 -2.381 6.312", "Al 4.657 -1.791 7.029", "N 4.657 -4.874 7.105", "Al 4.657 -0.029 9.018", "N 4.657 -1.899 8.986", "Al 6.209 -2.476 9.835", "N 6.209 -4.375 9.835", "Al 6.209 0.011 11.628", "N 6.209 -1.887 11.628", "Al 7.746 -2.496 12.511", "N 7.759 -4.389 12.521", "Al 7.799 0.017 14.348", "N 7.838 -1.852 14.297", "Al 9.354 -2.624 14.888", "N 9.302 -4.362 15.175", "Al 6.209 0.866 6.568", "N 6.209 -2.382 6.312", "Al 7.762 -1.791 7.029", "N 7.762 -4.874 7.105", "Al 7.762 -0.029 9.018", "N 7.762 -1.899 8.986", "Al 9.314 -2.476 9.835", "N 9.314 -4.375 9.835", "Al 9.314 0.011 11.628", "N 9.314 -1.887 11.628", "Al 10.869 -2.480 12.465", "N 10.868 -4.369 12.505", "Al 10.900 0.035 14.399", "N 10.905 -1.887 14.310", "Al 12.419 -2.679 14.946", "N 12.419 -4.456 15.180", "Al 9.314 0.866 6.568", "N 9.314 -2.381 6.312", "Al 10.867 -1.791 7.029", "N 10.867 -4.874 7.105", "Al 10.867 -0.028 9.018", "N 10.867 -1.898 8.987", "Al 12.419 -2.476 9.835", "N 12.419 -4.375 9.835", "Al 12.419 0.011 11.628", "N 12.419 -1.887 11.628", "Al 13.969 -2.480 12.465", "N 13.970 -4.369 12.505", "Al 13.938 0.035 14.399", "N 13.933 -1.887 14.310", "Al 15.484 -2.624 14.888", "N 15.536 -4.362 15.175", "Y 6.209 -2.357 15.697"]}}, "clean_slab_r2SCAN": {"slab_gap_eV": 3.51, "ionisation_energy_of_the_highest_filled_level_which_may_be_a_surface_state_eV": 5.92, "largest_move_from_the_crystal's_sites_ang": 0.91}, "rigid_opening_with_guests_r2SCAN": {"columns": ["opening_ang", "energy_J_per_m2", "traction_GPa", "gap_eV"], "rows": ["0 | 0.0 | 0.0 | 4.82", "0.25 | 0.541 | 35.6 | 4.5", "0.45 | 1.332 | 41.5 | 4.16", "0.65 | 2.149 | 39.4 | 3.76", "0.9 | 3.055 | 32.7 | 3.2", "1.4 | 4.32 | 18.5 | 2.32", "2.2 | 5.216 | 6.07 | 1.64", "apart | 5.646 | – | 1.43"]}, "rigid_opening_clean_r2SCAN": {"columns": ["opening_ang", "energy_J_per_m2", "traction_GPa", "gap_eV"], "rows": ["0 | 0.0 | 0.0 | 4.93", "0.25 | 0.578 | 38.1 | 4.64", "0.45 | 1.426 | 44.5 | 4.35", "0.65 | 2.302 | 42.3 | 4.01", "0.9 | 3.273 | 35.0 | 3.47", "1.4 | 4.626 | 19.7 | 2.49", "2.2 | 5.569 | 6.28 | 1.83", "apart | 6.005 | – | 1.73"]}, "notes_on_the_results": {"doubts": ["The clean slab's relaxation reaches its held middle, whose bonds changed by up to 1.4% and whose forces reach 0.5 eV/Å. So a thicker slab may give a lower work."]}, "run_times": ["r²SCAN relaxation of the crystal, in VASP (4 atoms): 196 s on 16 vCPUs (AMD EPYC).", "a search of cuts and their faces on the learned potential PET-MAD (16 atoms): 125 s on 16 vCPUs (AMD EPYC).", "r²SCAN relaxation of a slab, in VASP, 2 runs (16 atoms): 266 to 466 s each on 16 vCPUs (AMD EPYC).", "r²SCAN relaxation of a slab, from a shake, in VASP (16 atoms): 495 s on 16 vCPUs (AMD EPYC).", "a search of faces in a wider cell on the learned potential PET-MAD (64 atoms): 728 s on 16 vCPUs (AMD EPYC).", "r²SCAN relaxation of a slab, in VASP, 3 runs (64 atoms): 514 to 1,523 s each on 32 vCPUs (AMD EPYC).", "r²SCAN relaxation of a slab, from a shake, in VASP, 2 runs (64 atoms): 3,252 to 3,745 s each on 32 vCPUs (AMD EPYC).", "a search of a guest's sites on the learned potential PET-MAD (64 atoms): 383 s on 16 vCPUs (AMD EPYC).", "r²SCAN single point of the closed cell, in VASP, 5 runs (64 atoms): 88 to 520 s each on 32 vCPUs (AMD EPYC, Intel Xeon).", "r²SCAN single point of a slab, in VASP, 7 runs (64 atoms): 296 to 2,434 s each on 32 vCPUs (AMD EPYC, Intel Xeon).", "r²SCAN single point of a partly opened cut, in VASP, 12 runs (64 atoms): 334 to 682 s each on 32 vCPUs (AMD EPYC, Intel Xeon).", "PBEsol relaxation of the crystal, in VASP (4 atoms): 38 s on 16 vCPUs (AMD EPYC).", "PBEsol single point of the closed cell, in VASP, 2 runs (64 atoms): 258 to 313 s each on 32 vCPUs (AMD EPYC).", "PBEsol single point of a slab, in VASP, 4 runs (64 atoms): 474 to 618 s each on 32 vCPUs (AMD EPYC).", "PBEsol single point of a partly opened cut, in VASP, 2 runs (64 atoms): 343 to 634 s each on 32 vCPUs (AMD EPYC, Intel Xeon).", "r²SCAN+rVV10 single point of the closed cell, in VASP, 2 runs (64 atoms): 465 to 637 s each on 32 vCPUs (AMD EPYC).", "r²SCAN+rVV10 single point of a slab, in VASP, 4 runs (64 atoms): 865 to 1,130 s each on 32 vCPUs (AMD EPYC, Intel Xeon).", "r²SCAN+rVV10 single point of a partly opened cut, in VASP, 2 runs (64 atoms): 528 to 897 s each on 32 vCPUs (AMD EPYC).", "HSE06 single point of the closed cell, in VASP, 2 runs (64 atoms): 988 to 1,531 s each on 32 vCPUs (AMD EPYC).", "HSE06 single point of a slab, in VASP, 2 runs (64 atoms): 2,081 to 2,573 s each on 32 vCPUs (AMD EPYC, Intel Xeon).", "r²SCAN trial of moments, in VASP, 2 runs (64 atoms): 504 to 1,333 s each on 32 vCPUs (AMD EPYC).", "r²SCAN relaxation of the crystal with its guest, in VASP (64 atoms): 1,331 s on 32 vCPUs (AMD EPYC).", "r²SCAN relaxation of the crystal with its guest, from a shake, in VASP (64 atoms): 1,583 s on 32 vCPUs (Intel Xeon)."]}